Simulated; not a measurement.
{"property": "segregation of a dopant, solute or vacancy to a planar fault", "host": "GaAs", "host_structure": "zinc-blende", "fault": "extrinsic stacking fault on (1 1 1)", "guest": "C on a site of As, at a charge of −1", "series": ["Guests on sites of As at the extrinsic stacking fault on (1 1 1) in zinc-blende GaAs"], "definition": "A segregation energy is that of the cell with the guest at a site, less that with it at the reference, 11.1 Å from the fault's middle. A negative one means that the fault binds the guest. The cell has a uniform background of opposite charge, and no free carriers. The record is for this charge alone, which needn't be the stable one. The fault is polar: in r²SCAN an electron's potential energy steps by +0.003 eV across it, as the height rises towards the cation face. So a negative guest lies 0.003 eV higher anywhere above the fault, until free carriers screen the step. Its energies are shifted to count from the crystal on the other side, with the repeated cell's own field taken out. Every method takes r²SCAN's step, so they agree more than they otherwise would. ", "method": "r²SCAN in VASP 6.6.1, with plane waves and PAW, in a fixed periodic cell of 168 sites, in which the faults lie 23 Å apart and the guest 13.9 Å from its images. The learned potential PET-MAD, which knows no charge, relaxed 24 starts, with the guest or its neighbours pushed off each site. r²SCAN relaxed every atom, from each ideal site, shaken and without symmetry. It took the PAW files As, Ga and C, and our own optimiser moved the atoms. Any Bader charges are critic2's, on VASP's grid, and any moments are within the PAW spheres. The plane waves had a cutoff of 500 eV, with Gaussian smearing of 0.01 eV, and energies are taken to zero width. The k-mesh was 2×2×1, shifted off Γ. Each final structure was run with and without spin, unless it had closed shells and a gap of over 0.4 eV, and the lower state kept. HSE06 and PBEsol repeated the main sites as single points on r²SCAN's structures, at 500 and 500 eV. The structures were scaled by 1.002 for PBEsol, which brings the pure host to that functional's own volume. HSE06 began from r²SCAN's spin, at the one k-point (¼, ¼, ¼) and with a coarser grid for the orbitals, and its energies add r²SCAN's change from those to its own mesh and grid. There is no spin–orbit coupling, and no vibration or temperature. Neighbours are listed out to 3.00 Å, or to 1.22 times the nearest one's distance if that is more. The clean fault's and the perfect crystal's values are from smaller cells, with their own meshes and cutoffs. VASP's warning BRMIX is harmless where it comes from starting a charged cell with neutral atoms' densities.", "known_errors": "No segregation energy has been checked against a measurement. Wider or longer cells moved ten guests' energies by 0.003 eV (3%) on average, and at most by 0.019. A search with about three times the starts, and harder shakes, changed one of 32 cases drawn at random by over 0.01 eV: an interstitial H, by 0.08. None of those guests had a lone pair. Any checks and tests that are quoted were made in another program, our DFT code, on like cells. On 33 cases in semiconductors, the two programs' segregation energies differed on average by 0.005 eV (2%) in r²SCAN and 0.004 (2%) in HSE06, and at most by 0.04 of 1.5 eV.", "segregation_energy_on_the_site_nearest_the_fault's_middle_eV": {"r2SCAN": 0.025, "HSE06": 0.021, "PBEsol": 0.023}, "agreement": "The methods agree on the sign. They span 0.004, or 17% of their mean size.", "lowest_site_near_the_fault": {"height_ang": -5.34, "segregation_energy_eV": {"r2SCAN": 0.019, "HSE06": 0.016, "PBEsol": 0.019}}, "sites": [{"height_ang": 1.23, "segregation_energy_eV": {"r2SCAN": 0.025, "HSE06": 0.021, "PBEsol": 0.023}, "r2SCAN": {"without_the_guest": {"stacking": "cubic", "neighbours_ang": "4 Ga at 2.457"}, "neighbours_ang": "4 Ga at 2.050", "move_off_the_site_ang": 0.0, "bader_charge_e": -1.3, "gap_on_a_mesh_that_misses_the_band_edges_eV": 1.66}}, {"height_ang": -2.05, "segregation_energy_eV": {"r2SCAN": 0.046, "HSE06": 0.037, "PBEsol": 0.038}, "r2SCAN": {"without_the_guest": {"stacking": "hexagonal", "neighbours_ang": "3 Ga at 2.457, 1 Ga at 2.469"}, "neighbours_ang": "3 Ga at 2.049, 1 Ga at 2.059", "move_off_the_site_ang": 0.0, "bader_charge_e": -1.3, "gap_on_a_mesh_that_misses_the_band_edges_eV": 1.66}}, {"height_ang": 4.52, "segregation_energy_eV": {"r2SCAN": 0.05}, "r2SCAN": {"without_the_guest": {"stacking": "hexagonal", "neighbours_ang": "3 Ga at 2.457, 1 Ga at 2.470"}, "neighbours_ang": "3 Ga at 2.051, 1 Ga at 2.059", "move_off_the_site_ang": 0.0, "bader_charge_e": -1.3, "gap_on_a_mesh_that_misses_the_band_edges_eV": 1.66}}, {"height_ang": -5.34, "segregation_energy_eV": {"r2SCAN": 0.019, "HSE06": 0.016, "PBEsol": 0.019}, "r2SCAN": {"without_the_guest": {"stacking": "cubic", "neighbours_ang": "4 Ga at 2.458"}, "neighbours_ang": "4 Ga at 2.051", "move_off_the_site_ang": 0.0, "bader_charge_e": -1.3, "gap_on_a_mesh_that_misses_the_band_edges_eV": 1.68}}, {"height_ang": -8.62, "segregation_energy_eV": {"r2SCAN": -0.003}, "r2SCAN": {"without_the_guest": {"stacking": "cubic", "neighbours_ang": "4 Ga at 2.456"}, "neighbours_ang": "4 Ga at 2.051", "move_off_the_site_ang": 0.0, "bader_charge_e": -1.3, "gap_on_a_mesh_that_misses_the_band_edges_eV": 1.71}}, {"height_ang": 11.07, "role": "the reference", "stands_at_eV": 0.003, "r2SCAN": {"without_the_guest": {"stacking": "cubic", "neighbours_ang": "4 Ga at 2.456"}, "neighbours_ang": "4 Ga at 2.051", "move_off_the_site_ang": 0.0, "bader_charge_e": -1.3, "gap_on_a_mesh_that_misses_the_band_edges_eV": 1.72}}], "clean_fault_r2SCAN": {"energy_mJ_per_m2": 49.5, "expansion_along_the_normal_ang": 0.04, "volume_for_each_site_ang3": 22.85}, "perfect_crystal_r2SCAN": {"space_group": "F-43m (216)", "unstrained_cell_to_which_the_indices_refer": {"a_ang": 5.672, "b_ang": 5.672, "c_ang": 5.672, "alpha": 90.0, "beta": 90.0, "gamma": 90.0}, "bulk_modulus_at_fixed_shape_and_sites_GPa": 74, "unstrained_gap_on_its_own_denser_mesh_eV": 0.98}, "structures_r2SCAN": {"about": "The atoms are those nearest the guest, in Å from it, with z along the fault's normal.", "cell_ang": [[12.032, -6.947, 0.0], [0.0, 13.893, 0.0], [0.0, 0.0, 22.962]], "at_a_height_of_1.23_ang": ["C 0.000 0.000 0.000", "Ga -0.001 -0.001 -2.048", "Ga -0.001 -1.934 0.685", "Ga 1.674 0.967 0.685", "Ga -1.676 0.966 0.686", "As -0.002 2.246 -3.198", "As -1.947 -1.124 -3.197", "As 1.945 -1.124 -3.198", "As 1.965 3.385 0.006", "As 3.914 0.010 0.006", "As -1.949 -3.395 0.006", "As 1.947 -3.396 0.005", "As -1.968 3.385 0.006", "As -3.916 0.010 0.006", "As -0.001 -2.260 3.205", "As 1.956 1.130 3.205", "As -1.959 1.130 3.206", "Ga -0.001 0.001 4.146"], "at_the_reference": ["C 0.000 0.000 0.000", "Ga 0.000 0.000 -2.050", "Ga -1.675 -0.967 0.683", "Ga 0.001 1.934 0.683", "Ga 1.676 -0.968 0.682", "As 1.947 1.124 -3.192", "As -1.946 1.124 -3.193", "As 0.001 -2.247 -3.193", "As -1.964 -1.134 3.183", "As 0.001 2.268 3.184", "As 1.964 -1.134 3.183", "As -1.965 -3.386 0.012", "As -3.914 -0.009 0.012", "As -1.949 3.395 0.012", "As 1.950 3.394 0.013", "As 3.915 -0.009 0.012", "As 1.966 -3.386 0.012"]}, "run_times": ["r²SCAN relaxation of the perfect crystal, in VASP (2 atoms): 119 s on 16 vCPUs (AMD EPYC).", "r²SCAN relaxation of a fault, with single points of it and of the perfect crystal, in VASP, 2 runs (14 to 32 atoms): 444 to 1,032 s each on 32 vCPUs (AMD EPYC).", "a search of a guest's sites and forms on the learned potential PET-MAD (168 atoms): 109 s on 16 vCPUs (AMD EPYC).", "r²SCAN runs of the wide cell without a guest, in VASP, 2 runs (168 atoms): 956 to 2,397 s each on 32 vCPUs (AMD EPYC, Intel Xeon).", "r²SCAN relaxation and single point of a guest at one site, in VASP, 6 runs (168 atoms): 3,147 to 7,149 s each on 32 vCPUs (AMD EPYC).", "HSE06 single points on r²SCAN's structures, in VASP, 4 runs (168 atoms): 3,253 to 3,640 s each on 32 vCPUs (AMD EPYC).", "PBEsol search for the perfect crystal's volume, in VASP (2 atoms): 22 s on 16 vCPUs (Intel Xeon).", "PBEsol single points on r²SCAN's structures, in VASP, 4 runs (168 atoms): 411 to 460 s each on 32 vCPUs (AMD EPYC, Intel Xeon)."]}